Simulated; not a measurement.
{"film": "amorphous In₂O₃", "defect": "an oxygen vacancy", "series": "Oxygen vacancies in amorphous In₂O₃, from site to site", "method": "Plane-wave PAW DFT in our DFT code, at the one k-point (¼, ¼, ¼) and at the film's own fixed lattice. r²SCAN found the structures, with the middle of a smooth cutoff at 330 eV in the searches and then at 540 eV. HSE06, DD-PBE0 and HISS are single points at those structures, at 510 eV. DD-PBE0 has 1/ε∞ = 0.243 of exact exchange, by the film's calculated ε∞, and HISS is a double range-separated hybrid. An even number of electrons was relaxed without spin, and then tested for a lower magnetic state in r²SCAN, but in the hybrids only at saddles with a narrow gap. \"HSE06, relaxed\" is no single point, but has each structure converged again in HSE06. At each charge DFT relaxed starting structures about the site, and for a full shell that stayed there a learned potential proposed more. The lowest form at the site was taken, which needn't be the lowest in the cell. Where hops were searched, it then settled, step by step, into any lower minimum that it reaches with its electrons kept, either over less than 0.2 eV or, if that minimum is no hop away, by a way no higher than its lowest hop. Values are for the settled form unless they say otherwise. A vacancy lies at that O site of the perfect film which is left over when all O are matched to those by the least movement, so it can move while trapped electrons stay on some of the same metals. An ionised one often settles at another site, and its main level then includes that move. Annealing, which wasn't done, would let an ionised one find lower sites and the glass close up further about it, and so raise its levels. A hop moves an O or H by over 1.5 Å to another site, or changes what an H is bonded to. It keeps any trapped electrons at every minimum and saddle on its way, and in r²SCAN has a barrier back of at least 0.15 eV. Its barrier is r²SCAN's highest saddle over the start, with no zero-point energy or correction for images. Where it has several, those within 0.1 eV of that one were tested too, and some lower ones, as where its prefactor is large. Its rate adds the waiting time over any of them that lengthens the wait by a quarter or more in some method. An untested one may still be the slowest. A rate is along that one way, and counts no time in any minimum but the start. A hop's end may fall further. A single hop may be undone, so these aren't the activation energies of diffusion. Climbing-image nudged elastic bands (NEBs) ran towards the likeliest neighbouring minima. A saddle was sought at each hump, and any that converged was relaxed down both sides, until saddles, or NEBs with no hump, joined the two ends, or a few rounds had run. The lowest hops found are given, with each sort of end in turn. Rates are from harmonic transition-state theory with quantum modes and no thermal expansion, times Skodje and Truhlar's tunnelling factor for a parabolic barrier. A prefactor is one saddle's rate divided by exp(−barrier/kT), so it includes the zero-point energy, which the barrier leaves out. Every method's rate has r²SCAN's prefactor, in which any other mode within 15 cm⁻¹ of zero counts as 15. The modes are the whole cell's, at the lower cutoff. Structures and charges are r²SCAN's. In, Ga and Zn count as bonded to O within 2.65, 2.35 and 2.5 Å, and to H within 2.45, 2.2 and 2.25. A bond to O is broken or made if it passes that by 0.15 Å on both sides. Coordinates are in Å from the O, the vacant site, the H or the middle of two H.", "film's_making": "The film is modelled by 7 cubic, periodic and stoichiometric cells of 180 atoms, with no surface and no hydrogen of their own. A learned potential cooled each from a melt, at 30 K/ps from 1,900 to 700 K, at no pressure. Most compositions were cooled more slowly, but those like this one then tend to crystallise. 5 more of this film's cells were dropped for beginning to crystallise. r²SCAN relaxed the cells to zero pressure, though a cube keeps a shear stress of about 1 GPa, and aged them: it put a vacancy (neutral, and +2) or a proton at each O, or a hydride beside each metal atom, relaxed, undid that and relaxed again, and kept any form that was over 0.04 eV lower with no O–O or metal–metal bond. A wider search can still find lower ones. A sputtered or ALD film isn't made so, and its structure may differ.", "known_errors": "At 34 sites r²SCAN's search was repeated with twice the effort and another seed. Of their 50 lowest barriers, 37 stayed within 0.05 eV. The rest moved by a median of 24%, and three several-fold, mostly as the defect began in another form. At the full cutoff and with opposite finite differences, 12 hops' r²SCAN prefactors moved by 0.08 of a decade (root mean square; 20%), but the harmonic approximation itself wasn't tested. Converged again in cells eight times as large, in r²SCAN at the lower cutoff, 61 barriers moved by 0.10 eV (root mean square; 12% of their mean), and most where the defect rearranges the film widely. Nine more had saddles whose filled level lay over r²SCAN's conduction edge or within 0.3 eV of it, and at least four of those ionised. Even with their electrons kept at the defect, the nine fell by 25% on average (17% in HSE06 at those structures), and two by over 75%. At the same structures, 31 r²SCAN barriers differed in VASP by 0.05 eV (root mean square; 6%). Against the RPA at the same structures, 36 barriers of defects with H were on average 12% lower in r²SCAN, and 7 to 8% in HSE06 and DD-PBE0, while HISS's scattered by 12%. For 24 of bare vacancies, the root mean square difference was 5% in HSE06 and DD-PBE0, 10% in r²SCAN and 14% in HISS. ", "lab_check": "We found no measured barrier or rate that is known to be this defect's, so these values are unchecked. Models of films' anneals and transistors' drift that were built on like calculations have missed their tests against measurements.", "cell": {"atoms": "In72 O108", "side_Å": 13.44, "film's_density_g/cm³": 6.77}, "site": "cell 4, site 143 (In3), an O that was chosen at random, apart from its cell's others", "charges": [{"charge": "+2", "start": {"vacant_O_site_in_the_perfect_film": {"its_metals_(and_how_many_O_each_has)": "In at 2.23 Å (6 O), In at 2.24 Å (6 O), In at 2.25 Å (6 O)", "Bader_charge_e": -1.29, "electron's_potential_energy_over_the_mean_at_O_eV": 0.42}}, "search": "22 relaxations at neighbouring places, 28 NEBs and 31 saddles, after pooling with another search in this cell", "hops": [{"hop": "the vacancy moves", "saddles_on_the_way": 3, "film's_change": {"furthest_move": "O by 2.02 Å", "move_over_0.5_Å": "5 O and 3 In", "bonds_broken": "7 In–O", "bonds_made": "6 In–O"}, "saddle": {"its_unstable_mode_moves_most": "O", "moving_O's_metals": "In at 2.13 Å (5 O), In at 2.18 Å (6 O), In at 2.31 Å (6 O)", "atoms_within_3.5_Å_of_the_moving_O_xyz": "O 0.00 0.00 0.00; In 0.14 1.15 -1.79; In 1.01 -1.35 1.37; In -2.09 -0.96 -0.26; O -0.77 -2.47 0.78; In -1.04 1.24 2.25; O -2.61 0.65 1.06; O -1.56 2.23 -1.14; O 0.18 -0.21 3.04; O 1.91 0.23 -2.44; O -2.49 -0.09 -2.11", "imaginary_wavenumber_cm⁻¹": 58}, "end": {"metals_about_the_emptied_site": "In3"}, "end_over_the_start_eV": {"r²SCAN": -0.05, "HSE06": -0.18, "DD-PBE0": -0.17, "HISS": -0.24, "HSE06, relaxed": -0.19}, "barrier_eV": {"r²SCAN": 0.18, "HSE06": 0.15, "DD-PBE0": 0.15, "HISS": 0.19, "HSE06, relaxed": 0.12}, "barrier's_range_across_methods": {"eV": 0.06, "percent_of_their_mean": 40}, "zero-point_change_eV": 0.0, "other_saddles_that_slow_it": [{"over_r²SCAN's_highest_eV": {"r²SCAN": -0.1, "HSE06": -0.09, "DD-PBE0": -0.09, "HISS": -0.04}, "imaginary_wavenumber_cm⁻¹": 53, "zero-point_change_eV": 0.0, "prefactor_THz": {"100 °C": 0.48, "250 °C": 0.48, "400 °C": 0.47}}], "rates": {"100 °C": {"prefactor_THz": 1.6, "log10_of_the_rate_per_second": {"r²SCAN": 9.8, "HSE06": 10.1, "DD-PBE0": 10.1, "HISS": 9.4, "HSE06, relaxed": 10.4}, "range_in_decades": 1.0}, "250 °C": {"prefactor_THz": 1.6, "log10_of_the_rate_per_second": {"r²SCAN": 10.4, "HSE06": 10.6, "DD-PBE0": 10.6, "HISS": 10.1, "HSE06, relaxed": 10.9}, "range_in_decades": 0.8}, "400 °C": {"prefactor_THz": 1.6, "log10_of_the_rate_per_second": {"r²SCAN": 10.7, "HSE06": 10.9, "DD-PBE0": 10.9, "HISS": 10.4, "HSE06, relaxed": 11.0}, "range_in_decades": 0.7}}, "notes": ["Its rates count the other saddle given too, while the barrier and the prefactor beside them are those of r²SCAN's highest alone. A height over it is from single points at both saddles, as the search left them, with spin tested only at a narrow gap. Relaxed HSE06 takes HSE06's."]}, {"hop": "the vacancy moves", "saddles_on_the_way": 3, "film's_change": {"furthest_move": "O by 2.69 Å", "move_over_0.5_Å": "3 O and 2 In", "bonds_broken": "4 In–O", "bonds_made": "5 In–O"}, "saddle": {"its_unstable_mode_moves_most": "O", "moving_O's_metals": "In at 1.96 Å (5 O), In at 1.98 Å (5 O)", "atoms_within_3.5_Å_of_the_moving_O_xyz": "O 0.00 0.00 0.00; In -0.91 1.70 0.33; In 0.18 -1.48 -1.30; O 2.18 -1.68 -0.57; O -0.30 1.29 2.48; O -1.79 2.01 -1.79; O -1.72 -1.36 -2.43; In -0.14 -0.79 3.29; O 1.14 -2.30 2.24; O -0.17 -3.45 -0.30", "imaginary_wavenumber_cm⁻¹": 116}, "end": {"metals_about_the_emptied_site": "In3"}, "end_over_the_start_eV": {"r²SCAN": 0.29, "HSE06": 0.22, "DD-PBE0": 0.23, "HISS": 0.2, "HSE06, relaxed": 0.17}, "barrier_eV": {"r²SCAN": 0.74, "HSE06": 0.61, "DD-PBE0": 0.62, "HISS": 0.55, "HSE06, relaxed": 0.56}, "barrier's_range_across_methods": {"eV": 0.19, "percent_of_their_mean": 30}, "zero-point_change_eV": 0.04, "rates": {"100 °C": {"prefactor_THz": 0.35, "log10_of_the_rate_per_second": {"r²SCAN": 1.5, "HSE06": 3.4, "DD-PBE0": 3.2, "HISS": 4.1, "HSE06, relaxed": 4.0}, "range_in_decades": 2.5}, "250 °C": {"prefactor_THz": 0.43, "log10_of_the_rate_per_second": {"r²SCAN": 4.5, "HSE06": 5.8, "DD-PBE0": 5.7, "HISS": 6.3, "HSE06, relaxed": 6.3}, "range_in_decades": 1.8}, "400 °C": {"prefactor_THz": 0.47, "log10_of_the_rate_per_second": {"r²SCAN": 6.1, "HSE06": 7.1, "DD-PBE0": 7.1, "HISS": 7.5, "HSE06, relaxed": 7.5}, "range_in_decades": 1.4}}}, {"hop": "the vacancy moves", "saddles_on_the_way": 1, "film's_change": {"furthest_move": "O by 3.30 Å", "move_over_0.5_Å": "4 O and 1 In", "bonds_broken": "3 In–O", "bonds_made": "3 In–O"}, "saddle": {"its_unstable_mode_moves_most": "O", "moving_O's_metals": "In at 2.09 Å (5 O), In at 2.29 Å (5 O), In at 2.50 Å (6 O)", "atoms_within_3.5_Å_of_the_moving_O_xyz": "O 0.00 0.00 0.00; In -0.09 -0.66 -1.98; In -1.17 1.90 -0.49; In -1.56 -0.44 1.91; O -1.38 1.63 1.54; In 2.66 -0.41 0.82; O -0.17 1.62 -2.38; O -2.79 -0.78 0.24; O 0.57 2.91 0.09; In 0.70 2.11 2.14; O 2.81 0.73 -1.10; O 1.79 0.42 2.51; O -0.82 -2.58 -1.63; In 1.68 2.36 -1.72", "imaginary_wavenumber_cm⁻¹": 65}, "end": {"metals_about_the_emptied_site": "In4"}, "end_over_the_start_eV": {"r²SCAN": 0.24, "HSE06": 0.28, "DD-PBE0": 0.28, "HISS": 0.38, "HSE06, relaxed": 0.26}, "barrier_eV": {"r²SCAN": 0.76, "HSE06": 0.85, "DD-PBE0": 0.85, "HISS": 1.01, "HSE06, relaxed": 0.83}, "barrier's_range_across_methods": {"eV": 0.24, "percent_of_their_mean": 28}, "zero-point_change_eV": -0.04, "rates": {"100 °C": {"prefactor_THz": 19.0, "log10_of_the_rate_per_second": {"r²SCAN": 3.0, "HSE06": 1.8, "DD-PBE0": 1.9, "HISS": -0.3, "HSE06, relaxed": 2.0}, "range_in_decades": 3.3}, "250 °C": {"prefactor_THz": 17.0, "log10_of_the_rate_per_second": {"r²SCAN": 5.9, "HSE06": 5.0, "DD-PBE0": 5.1, "HISS": 3.5, "HSE06, relaxed": 5.2}, "range_in_decades": 2.4}, "400 °C": {"prefactor_THz": 16.0, "log10_of_the_rate_per_second": {"r²SCAN": 7.5, "HSE06": 6.8, "DD-PBE0": 6.9, "HISS": 5.7, "HSE06, relaxed": 7.0}, "range_in_decades": 1.8}}}, {"hop": "the vacancy moves", "saddles_on_the_way": 2, "film's_change": {"furthest_move": "O by 2.86 Å", "move_over_0.5_Å": "4 O and 2 In", "bonds_broken": "5 In–O", "bonds_made": "7 In–O"}, "saddle": {"its_unstable_mode_moves_most": "O", "moving_O's_metals": "In at 2.02 Å (5 O), In at 2.03 Å (5 O)", "atoms_within_3.5_Å_of_the_moving_O_xyz": "O 0.00 0.00 0.00; In 1.21 -0.44 1.55; In -0.15 0.04 -2.03; In -2.00 0.85 1.56; O -0.64 -0.56 2.56; O -2.57 -0.82 0.47; O -0.02 2.12 -1.95; In -1.35 -2.22 1.37; O 2.24 1.41 1.77; O -1.99 -0.78 -2.49; O 3.02 1.04 -1.10", "imaginary_wavenumber_cm⁻¹": 93}, "end": {"metals_about_the_emptied_site": "In4"}, "end_over_the_start_eV": {"r²SCAN": -0.16, "HSE06": -0.09, "DD-PBE0": -0.09, "HISS": 0.06, "HSE06, relaxed": -0.09}, "barrier_eV": {"r²SCAN": 0.94, "HSE06": 0.85, "DD-PBE0": 0.86, "HISS": 0.86, "HSE06, relaxed": 0.85}, "barrier's_range_across_methods": {"eV": 0.1, "percent_of_their_mean": 11}, "zero-point_change_eV": 0.02, "rates": {"100 °C": {"prefactor_THz": 0.51, "log10_of_the_rate_per_second": {"r²SCAN": -1.1, "HSE06": 0.2, "DD-PBE0": 0.1, "HISS": 0.1, "HSE06, relaxed": 0.3}, "range_in_decades": 1.3}, "250 °C": {"prefactor_THz": 0.57, "log10_of_the_rate_per_second": {"r²SCAN": 2.6, "HSE06": 3.6, "DD-PBE0": 3.5, "HISS": 3.5, "HSE06, relaxed": 3.6}, "range_in_decades": 1.0}, "400 °C": {"prefactor_THz": 0.59, "log10_of_the_rate_per_second": {"r²SCAN": 4.7, "HSE06": 5.4, "DD-PBE0": 5.4, "HISS": 5.3, "HSE06, relaxed": 5.4}, "range_in_decades": 0.7}}}], "notes": ["It also shifts to and from a neighbouring place, over less than 0.2 eV and with too low a barrier back to count as a hop."]}], "note_on_the_runs": "A run of rough relaxations has up to four, with the time of all and the steps of the longest.", "run_times": ["rough r²SCAN relaxations of a search, in our DFT code, 8 runs (179 atoms): 157 to 451 s each on 8 vCPUs (AMD EPYC).", "rough r²SCAN bands, with their saddles and descents, in our DFT code, 28 runs (179 atoms): 159 to 1,173 s each on 8 vCPUs (AMD EPYC).", "a rough r²SCAN saddle and its descents, in our DFT code, 2 runs (179 atoms): 369 to 502 s each on 4 vCPUs (AMD EPYC 9755).", "r²SCAN saddle search and single point, in our DFT code, 4 runs (179 atoms): 377 to 441 s each on 8 vCPUs (AMD EPYC, Intel Xeon).", "single points in HSE06, DD-PBE0, HISS, with the search for lower states, in our DFT code, 2 runs (179 atoms): 38 s each on one H100.", "HSE06 saddle search and single point, in our DFT code (179 atoms): 47 s on one H100.", "r²SCAN relaxation and single point, in our DFT code, 4 runs (179 atoms): 257 to 340 s each on 8 vCPUs (AMD EPYC, AMD EPYC 9755).", "HSE06 relaxation and single point, in our DFT code (179 atoms): 22 s on one H100.", "the whole cell's rough r²SCAN force constants, by finite differences, in our DFT code, 4 runs (179 atoms): 212 to 292 s each on one H200.", "the whole cell's rough r²SCAN force constants, by finite differences, in our DFT code, 3 runs (179 atoms): 208 to 218 s each on one H100.", "single points in HSE06, DD-PBE0, HISS, with the search for lower states, in our DFT code, 6 runs (179 atoms): 39 to 56 s each on one H200.", "HSE06 saddle search and single point, in our DFT code, 3 runs (179 atoms): 35 to 49 s each on one H200.", "HSE06 relaxation and single point, in our DFT code, 3 runs (179 atoms): 22 to 27 s each on one H200.", "single points in r²SCAN, HSE06, DD-PBE0, HISS, with the search for lower states, in our DFT code, 3 runs (179 atoms): 39 to 47 s each on one H100."]}